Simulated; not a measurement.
{"material": "I4mm Pb₂ZrTiO₆(110) [perovskite (100)] on Fd-3m ZnCr₂O₄(100)", "family": "junctions of semiconductors and insulators", "design": {"substrate": "ZnCr2O4", "film": "Pb2ZrTiO6", "fit": 1}, "method": "One abrupt interface between two stoichiometric slabs in vacuum, at 0 K, with the film strained to the substrate. Indices are on the axes of each space group's standard setting. Each crystal was relaxed beforehand in r²SCAN+rVV10 in VASP. The learned potential PET-MAD ranked its faces and endings, and with D3 chose the arrangement, and but for magnetic metals and some other magnets set the film's thinning and inner displacements and each slab's far face, which DFT holds as they are. r²SCAN+rVV10 in our DFT code (PAW, 480 eV, dipole correction) relaxed up to 6 Å on each side of the interface, and the same atoms of each slab alone, for up to three pairs of endings. The values are those of the pair with the highest work of separation less the cost of its two cuts, which is the potential's less what the bare slabs gain in DFT. That pair's bare substrate is then looked up in a table, made once beforehand, of the slabs that this library's calculations relaxed for the same cut of that face. The lowest in the same cell and on the same k-mesh is taken, unless one on another mesh, or in a smaller cell that tiles this one, is clearly lower. Any with more paired anions is passed over. The table's slab is run as it stands, in this cell and on this k-mesh, and here it's 0.10 J/m² lower than the search's own. So the work of separation, the substrate's bare levels and the dipole are that slab's. The bare film is the search's own, and may not be its lowest. The field that carries the joined cell's band edges to the interface is still fitted with the search's own slab. Band edges are those of the unstrained bulk crystals in HSE06, plus any spin–orbit shift, lined up by the atoms' potentials in each slab's middle, and followed to the interface along any field there. The spin–orbit shifts of Pb₂ZrTiO₆ are HSE06's own, on that build. They're how far the whole zone's edges move, against the mean potential, when the coupling is turned on.", "check_against_measurements": {"summary": "The valence offsets were compared with published measurements on 103 pairs, whatever face was measured, and the conduction offsets on 40, many of them derived from measured gaps. They were 0.91 and 0.93 eV off (root mean square). Half of the valence offsets were within 0.38 eV, but 19 missed by over 1 eV, and the worst by 3.9 eV. Sorted afterwards, those with a face that is said to be made neutral by a partly filled plane, or with a warning of a field, did no better than predicting no change, and those with a gap of over 6 eV were about 1.2 eV off. The work and the dipole are unchecked. About a fifth of the library was added after this comparison: most of its magnets, ordered alloys and semimetals, every crystal of over 24 atoms, and those with Pr, Nd or a noble gas.", "properties": {"valence offset": {"bar": "missed, with a mean error in a change of 0.92 eV, against a bar of 0.35 and 1.76 for predicting no change", "least_change_taken_as_resolved": "0.95 eV"}, "conduction offset": {"bar": "missed, with a mean error in a change of 0.70 eV, against a bar of 0.35 and 1.42 for predicting no change", "least_change_taken_as_resolved": "0.95 eV"}}}, "known_limit": "Our DFT code often warns that a k-mesh, which is shifted off Γ, lacks the crystal's symmetry. For 107 bulk crystals with that warning, the HSE06 gaps were within 0.1 eV of VASP's. Its effect on the slabs is untested.", "warnings": ["HSE06 can miss a magnet's gap by over 1 eV. It makes those of iron(III)'s and chromium(III)'s oxides too wide, and those of manganese(II)'s compounds too narrow.", "Pb₂ZrTiO₆ is a small ordered cell, which stands for a crystal whose mixed atoms are usually disordered. Its gap and band edges may differ from a random one's by a few tenths of an eV.", "Nothing tests how far the two crystals would react in time, or whether this interface could be grown. Other faces, endings or oxygen contents can give very different values."], "caution": "Some of these results are doubtful; see the notes after them.", "substrate": {"formula": "ZnCr2O4", "space_group": "Fd-3m", "lattice_lengths_A": [8.343, 8.343, 8.243], "face": "(100)", "cells_in_the_ending": 1, "outer_planes_before_relaxing": "CrO₂, Zn at 1.1 Å, Cr₂O₄ at 2.2 Å (the cut goes through a plane of Cr₂O₄, and leaves it partly filled, with CrO₂)", "on_the_relaxed_bare_face": "each element's outermost atom lies at a depth of 0.0 Å for O, 0.4 Å for Cr and 1.4 Å for Zn", "space_group_note": "The group is that without the spins. The cell was relaxed in a magnetic order of lower symmetry.", "hse06_gap_eV": 4.26, "r2scan_rvv10_gap_without_spin_orbit_coupling_eV": 2.34, "spin_orbit_coupling_included": false, "bare_ionisation_energy_eV": null, "bare_electron_affinity_eV": null}, "film": {"formula": "Pb2ZrTiO6", "space_group": "I4mm", "lattice_lengths_A": [5.683, 5.683, 8.287], "face": "(110)", "cells_in_the_ending": 1, "outer_planes_before_relaxing": "ZrTiO₄, Pb₂O₂ at 2.0 Å", "on_the_relaxed_bare_face": "each element's outermost atom lies at a depth of 0.0 Å for O, 0.1 Å for Zr, 0.2 Å for Ti and 1.6 Å for Pb", "note": "The lattice lengths are the unstrained crystal's, and the bare levels the strained film's.", "hse06_gap_eV": 3.11, "r2scan_rvv10_gap_without_spin_orbit_coupling_eV": 2.58, "spin_orbit_coupling_included": true, "bare_ionisation_energy_eV": 5.88, "bare_electron_affinity_eV": 2.77}, "fit": "1 cell of Pb₂ZrTiO₆(110) on 1 of ZnCr₂O₄(100), with [1-11] along [011], in 34.4 Å² and 113 atoms; the film is strained by +2.6% and +0.7% in the plane and −0.9% along its normal", "values": {"valence_offset_eV": null, "conduction_offset_eV": null, "work_of_separation_J_per_m2": null, "shortest_distance_across_A": null, "interface_dipole_eV": null, "alignment": null}, "standard_errors": {}, "definitions": {"valence_offset_eV": "The film's valence edge less the substrate's.", "conduction_offset_eV": "The film's conduction edge less the substrate's.", "work_of_separation_J_per_m2": "The energy to part the interface into two relaxed slabs, with the film still strained.", "shortest_distance_across_A": "The shortest distance between an atom of the substrate and one of the film.", "interface_dipole_eV": "How far joining raises the film's levels against the substrate's, from where a common vacuum level puts them."}, "search": ["ZnCr₂O₄ ends, before relaxing and in one cell of its face, in CrO₂, Zn at 1.1 Å, Cr₂O₄ at 2.2 Å (the cut goes through a plane of Cr₂O₄, and leaves it partly filled, with CrO₂)", "Pb₂ZrTiO₆ ends, before relaxing and in one cell of its face, in ZrTiO₄, Pb₂O₂ at 2.0 Å", "Pb₂ZrTiO₆'s indices are on its ordered cell's axes, and its (110) is the (100) face of its parent perovskite", "the potential has no spin, and was given Ga in place of Cr"], "other_endings": null, "bonding": null, "magnetism": ["bulk ZnCr₂O₄ is antiferromagnetic, with 2.8 µB on Cr, which came lowest from 2 collinear starts in VASP's r²SCAN before it was relaxed, by 16 meV for each magnetic atom; longer and non-collinear orders weren't tried, and the real crystal's may differ", "in our DFT code's spheres, which differ from VASP's, its magnetic atoms nearest the interface have 2.3 µB on Cr, against 2.1 µB on Cr at the bare face; inside the slab they have 2.4 µB on Cr", "ZnCr₂O₄'s cells are counted as magnetic ones, and its slab's moments needn't cancel", "ZnCr₂O₄'s edges leave out spin–orbit coupling", "with spins started as in the bulk, the joined cell has −0.1 µB, and its parts −0.1"], "moments_of_the_structures_atoms_bohr_magnetons": [-0.08, -0.03, 2.0, -0.0, 0.03, -0.0, 2.36, -2.36, -0.01, 0.01, 0.0, 0.01, 0.0, 2.39, -2.39, -0.01, 0.01, 0.0, -0.01, 0.01, 2.4, -2.4, -0.01, 0.01, -0.0, -0.01, 0.01, 2.4, -2.4, -0.01, 0.01, 0.0, -0.01, 0.01, 2.4, -2.4, -0.01, 0.01, 0.0, -0.01, 0.01, 2.4, -2.4, -0.01, 0.01, -0.0, -0.01, 0.01, 2.33, -2.4, 0.0, -0.01, -0.0, -0.01, 0.01, 2.33, -2.34, -0.0, 0.0, -0.0, -2.26, -0.02, 0.0, 0.0, 0.0, 0.0, -0.0, -0.0, 0.0, 0.0, 0.0, -0.0, -0.0, 0.0, -0.0, 0.0, -0.0, -0.0, -0.0, -0.0, -0.0, -0.0, -0.0, -0.0, -0.0, -0.0, -0.0, -0.0, -0.0, -0.0, -0.0, -0.0, -0.0, -0.0, -0.0, -0.0, -0.0, -0.0, -0.0, -0.0, -0.0, -0.0, -0.0, -0.0, -0.0, -0.0, -0.0, -0.01, -0.01, -0.02, 0.0, -0.01, -0.0], "structure": {"cell_A": [[5.864, 0.0, 0.0], [-0.07, 5.864, 0.0], [0.0, 0.0, 51.84]], "symbols": "O O Cr Zn O O Cr Cr O O Zn O O Cr Cr O O Zn O O Cr Cr O O Zn O O Cr Cr O O Zn O O Cr Cr O O Zn O O Cr Cr O O Zn O O Cr Cr O O Zn O O Cr Cr O O Zn Cr O O O Pb Pb O Zr Ti O O O O O Pb Pb O Zr Ti O O O O O Pb Pb O Zr Ti O O O O O Pb Pb O Zr Ti O O O O O Pb Pb O Zr Ti O O O O", "substrate_atoms": 63, "positions_from_the_learned_potential_A": [[5.64, 0.02, 6.6], [0.96, 3.13, 6.7], [0.5, 1.51, 7.0], [0.01, 4.42, 7.7], [4.15, 1.54, 8.78], [1.57, 1.4, 8.76], [2.99, 0.05, 9.0], [2.83, 2.92, 8.93], [1.6, 4.45, 9.02], [4.19, 4.4, 8.92], [5.77, 1.46, 9.93], [2.88, 3.07, 10.9], [2.91, 5.73, 10.93], [4.35, 4.37, 10.97], [1.42, 4.42, 10.99], [-0.07, 5.73, 11.07], [5.82, 3.06, 11.07], [2.92, 1.48, 12.05], [1.29, 4.42, 12.97], [4.47, 4.38, 12.97], [-0.04, 2.93, 13.07], [-0.0, 0.0, 13.07], [4.5, 1.45, 13.17], [1.33, 1.48, 13.17], [2.88, 4.4, 14.11], [5.85, 0.12, 15.05], [-0.02, 2.81, 15.05], [1.45, 1.47, 15.15], [4.38, 1.47, 15.15], [2.92, 2.81, 15.25], [2.91, 0.12, 15.25], [-0.05, 4.4, 16.19], [4.26, 1.48, 17.14], [1.57, 1.45, 17.14], [2.93, 0.0, 17.24], [2.9, 2.93, 17.24], [1.54, 4.38, 17.34], [4.22, 4.42, 17.34], [-0.02, 1.47, 18.28], [2.88, 3.05, 19.22], [2.88, 5.74, 19.22], [4.35, 4.4, 19.32], [1.41, 4.4, 19.32], [-0.05, 5.74, 19.42], [5.81, 3.05, 19.42], [2.9, 1.46, 20.33], [1.29, 4.4, 21.34], [4.47, 4.4, 21.34], [5.81, 2.94, 21.38], [-0.05, 5.86, 21.39], [4.51, 1.44, 21.46], [1.31, 1.5, 21.48], [2.89, 4.44, 22.53], [0.01, 0.18, 23.46], [5.79, 2.74, 23.37], [1.48, 1.51, 23.42], [4.32, 1.41, 23.37], [2.96, 2.8, 23.76], [2.86, 0.24, 23.55], [5.8, 4.38, 24.51], [3.0, 3.36, 25.74], [1.14, 3.42, 25.67], [4.22, 4.73, 25.54], [3.62, 5.67, 45.24], [3.72, 3.42, 45.17], [1.35, 0.54, 45.12], [1.45, 2.87, 45.12], [4.14, 0.16, 43.27], [1.06, 3.14, 43.29], [2.39, 1.21, 43.2], [5.7, 4.51, 43.34], [2.79, 4.1, 43.15], [5.55, 1.61, 43.35], [1.19, 2.8, 41.32], [1.15, 0.42, 41.27], [3.9, 3.33, 41.15], [4.02, 5.76, 41.19], [1.02, 3.1, 39.27], [4.01, 0.21, 39.27], [5.42, 4.38, 39.28], [2.68, 1.42, 39.27], [5.57, 1.37, 39.27], [2.68, 4.37, 39.27], [4.09, 5.76, 37.34], [3.84, 3.34, 37.33], [0.96, 0.41, 37.2], [1.19, 2.83, 37.21], [3.99, 0.17, 35.28], [1.05, 3.15, 35.28], [2.52, 1.44, 35.29], [5.58, 4.35, 35.29], [2.6, 4.3, 35.29], [5.65, 1.44, 35.29], [1.19, 2.83, 33.36], [0.95, 0.41, 33.35], [3.85, 3.34, 33.22], [4.09, 5.76, 33.23], [1.01, 3.08, 31.31], [3.98, 0.22, 31.27], [5.45, 4.43, 31.21], [2.66, 1.43, 31.46], [5.56, 1.39, 31.34], [2.67, 4.39, 31.32], [3.98, 0.16, 29.34], [3.78, 3.24, 29.34], [0.96, 0.23, 29.37], [1.39, 2.66, 29.31], [4.15, 0.09, 27.25], [0.83, 3.09, 27.51], [3.2, 1.7, 26.56], [5.52, 4.36, 27.88], [2.6, 4.32, 27.58], [5.83, 1.39, 27.45]], "relaxed_positions_A": [[5.64, 0.02, 6.6], [0.96, 3.13, 6.7], [0.5, 1.51, 7.0], [0.01, 4.42, 7.7], [4.15, 1.54, 8.78], [1.57, 1.4, 8.76], [2.99, 0.05, 9.0], [2.83, 2.92, 8.93], [1.6, 4.45, 9.02], [4.19, 4.4, 8.92], [5.77, 1.46, 9.93], [2.88, 3.07, 10.9], [2.91, 5.73, 10.93], [4.35, 4.37, 10.97], [1.42, 4.42, 10.99], [-0.07, 5.73, 11.07], [5.82, 3.06, 11.07], [2.92, 1.48, 12.05], [1.29, 4.42, 12.97], [4.47, 4.38, 12.97], [-0.04, 2.93, 13.07], [0.0, 0.0, 13.07], [4.5, 1.45, 13.17], [1.33, 1.48, 13.17], [2.88, 4.4, 14.11], [5.85, 0.12, 15.05], [-0.02, 2.81, 15.05], [1.45, 1.47, 15.15], [4.38, 1.47, 15.15], [2.92, 2.81, 15.25], [2.91, 0.12, 15.25], [-0.05, 4.4, 16.19], [4.26, 1.48, 17.14], [1.57, 1.45, 17.14], [2.93, 0.0, 17.24], [2.9, 2.93, 17.24], [1.54, 4.38, 17.34], [4.22, 4.42, 17.34], [-0.02, 1.47, 18.28], [2.88, 3.05, 19.22], [2.88, 5.74, 19.22], [4.35, 4.4, 19.32], [1.41, 4.4, 19.32], [-0.05, 5.74, 19.42], [5.81, 3.05, 19.42], [2.91, 1.46, 20.37], [1.3, 4.42, 21.31], [4.47, 4.4, 21.31], [5.82, 2.95, 21.4], [-0.05, 5.87, 21.42], [4.51, 1.45, 21.51], [1.33, 1.51, 21.54], [2.89, 4.46, 22.52], [0.01, 0.18, 23.41], [5.78, 2.81, 23.31], [1.46, 1.55, 23.48], [4.31, 1.45, 23.43], [2.97, 2.85, 23.68], [2.85, 0.24, 23.5], [5.85, 4.38, 24.49], [3.0, 3.41, 25.68], [1.11, 3.17, 25.56], [4.27, 4.8, 25.49], [3.61, 5.63, 45.19], [3.71, 3.38, 45.13], [1.34, 0.5, 45.08], [1.44, 2.83, 45.07], [4.14, 0.12, 43.23], [1.05, 3.11, 43.25], [2.39, 1.17, 43.16], [5.7, 4.47, 43.29], [2.78, 4.06, 43.11], [5.54, 1.57, 43.3], [1.18, 2.77, 41.28], [1.14, 0.39, 41.22], [3.9, 3.3, 41.1], [4.02, 5.72, 41.15], [1.02, 3.07, 39.22], [4.01, 0.18, 39.22], [5.41, 4.34, 39.23], [2.67, 1.39, 39.23], [5.56, 1.33, 39.23], [2.67, 4.33, 39.23], [4.08, 5.73, 37.3], [3.84, 3.31, 37.29], [0.95, 0.38, 37.16], [1.18, 2.8, 37.17], [3.98, 0.14, 35.24], [1.04, 3.11, 35.24], [2.52, 1.41, 35.25], [5.57, 4.32, 35.24], [2.6, 4.27, 35.25], [5.64, 1.4, 35.24], [1.18, 2.8, 33.32], [0.94, 0.37, 33.3], [3.85, 3.31, 33.17], [4.08, 5.73, 33.18], [1.02, 3.06, 31.27], [3.97, 0.18, 31.24], [5.45, 4.4, 31.14], [2.65, 1.4, 31.4], [5.54, 1.35, 31.24], [2.66, 4.36, 31.29], [3.92, 0.03, 29.29], [3.82, 3.28, 29.32], [0.95, 0.22, 29.37], [1.41, 2.67, 29.26], [4.13, 0.1, 27.19], [0.84, 3.04, 27.45], [3.16, 1.66, 26.44], [5.55, 4.33, 27.78], [2.6, 4.24, 27.39], [5.78, 1.37, 27.46]], "largest_force_eV_per_A": 0.047}, "notes_on_the_results": {"warnings": ["The slab of ZnCr₂O₄ carries a field. The values are less sure for that.", "Alone, the slab of ZnCr₂O₄ has states deep in its gap, as a face that isn't fully reconstructed does. Its bare levels, the dipole and the work may therefore be far from a real surface's, and so may the line-up where the crystals hardly bond.", "The slab of Pb₂ZrTiO₆ carries a field. The values are less sure for that.", "The joined cell has rearranged, moving an atom of O in ZnCr₂O₄ by 1.3 Å, and another search could end elsewhere.", "Alone, the slab of ZnCr₂O₄ has rearranged, moving an atom of O by 2.5 Å. Its bare levels are that slab's, and the work is measured against it.", "The method joins the film to the table's slab again only where under 0.5 J/m² of work is left, so this joined cell is the search's own, and may not be the lowest. A lower one would have a higher work, and could have another line-up and dipole.", "The comparison with measurements had each search's own bare slabs and joined cell, so it doesn't test a work that is found this way.", "The comparison with measurements had no search of the whole zone, and took every spin–orbit shift from r²SCAN, so it doesn't test how the edges of Pb₂ZrTiO₆ are found here."], "why_null": "Values of bare_ionisation_energy_eV, bare_electron_affinity_eV, work_of_separation_J_per_m2, interface_dipole_eV, other_endings, valence_offset_eV, conduction_offset_eV, shortest_distance_across_A, alignment and bonding that aren't known to be sound are left out."}, "run_times": ["structure search with the learned potential PET-MAD and D3 (113 atoms): 650 s on 16 vCPUs (AMD EPYC).", "r²SCAN+rVV10 potentials and edges of a bulk crystal in our DFT code, 2 runs (10 to 14 atoms): 7 to 23 s each on 16 vCPUs (AMD EPYC).", "HSE06 band edges of a bulk crystal in our DFT code, 2 runs (10 to 14 atoms): 39 to 87 s each on 16 vCPUs (AMD EPYC, Intel Xeon).", "r²SCAN+rVV10 relaxation of a slab in our DFT code, 8 runs (50 to 113 atoms): 63 to 4,176 s each on 16 vCPUs (AMD EPYC, Intel Xeon).", "r²SCAN+rVV10 single point of a slab in our DFT code, 7 runs (50 to 113 atoms): 27 to 789 s each on 16 vCPUs (AMD EPYC, Intel Xeon).", "r²SCAN+rVV10 single point of the table's slab in our DFT code (63 atoms): 144 s on 16 vCPUs (AMD EPYC).", "HSE06 band edges of ZnCr₂O₄, at listed points and over the zone, in our DFT code (14 atoms): 43 s on 16 vCPUs (AMD EPYC).", "HSE06 band edges of Pb₂ZrTiO₆, at listed points and over the zone, in our DFT code (10 atoms): 21 s on 16 vCPUs (AMD EPYC).", "HSE06 band edges of Pb₂ZrTiO₆ over the zone, without and with spin–orbit coupling, each started from r²SCAN, in our DFT code (10 atoms): 351 s on 16 vCPUs (Intel Xeon)."]}